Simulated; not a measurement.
{"property": "segregation of a dopant, solute or vacancy to a planar fault", "host": "Ir", "host_structure": "fcc", "fault": "top of the slip by 1/6[1 1 -2] on (1 1 1)", "guest": "In on a site of Ir", "series": ["Guests on sites of Ir at the top of the slip by 1/6[1 1 -2] on (1 1 1) in fcc Ir"], "definition": "A segregation energy is that of the cell with the guest at a site, less that with it at the reference, 10.0 Å from the fault's middle. A negative one means that the fault binds the guest. The crystal has slipped by 0.58 of the vector, where its energy is highest, so a negative one lowers the barrier to slip.", "method": "r²SCAN, with plane waves and PAW, in a fixed periodic cell of 120 sites, in which the faults lie 22 Å apart and the guest 9.4 Å from its images. The learned potential PET-MAD, which knows no charge, relaxed 15 starts, with the guest or its neighbours pushed off each site. r²SCAN relaxed every atom, from each ideal site, keeping each start's symmetry, with each atomic plane's centre held sideways. The plane waves faded out smoothly about a cutoff of 570 eV, with Gaussian smearing of 0.2 eV, and energies are taken to zero width. It was relaxed on 4×4×1 k-points, and its energy is on 7×7×2. The DFT code's search for lower electronic states ran on each final structure, on the coarser mesh, and included magnetic ones. PBEsol and RPBE repeated the main sites as single points on r²SCAN's structures, at 330 and 330 eV. The structures were scaled by 0.996 for PBEsol and 1.011 for RPBE, which brings the pure host to that functional's own volume. There is no spin–orbit coupling, and no vibration or temperature. Neighbours are listed out to 3.32 Å, or to 1.22 times the nearest one's distance if that is more.", "known_errors": "These segregation energies haven't been checked against measurements. Wider or longer cells, or denser k-meshes, moved the energies of ten substitutional solutes in nonmagnetic elemental metals by 0.005 eV (5%) on average, and at most by 0.02. Larger cells weren't tried in compounds. A search with three times the starts and no symmetry changed one of 13 cases drawn at random, none of them an interstitial, by over 0.01 eV. That was Ni in TiN, by 0.06, which can leave its site in several directions. A metal's expansion is an estimate, corrected by the finer mesh's stress and a guessed stiffness, and can differ by 0.05 Å from its relaxed structure's.", "segregation_energy_on_the_site_nearest_the_fault's_middle_eV": {"r2SCAN": -0.314, "PBEsol": -0.322, "RPBE": -0.302}, "agreement": "The methods agree on the sign. They span 0.02, or 6% of their mean size.", "sites": [{"height_ang": -1.16, "segregation_energy_eV": {"r2SCAN": -0.314, "PBEsol": -0.322, "RPBE": -0.302}, "r2SCAN": {"without_the_guest": {"neighbours_ang": "2 Ir at 2.695, 3 Ir at 2.707, 6 Ir at 2.719, 1 Ir at 3.220", "bader_charge_e": -0.02}, "neighbours_ang": "2 Ir at 2.721, 2 Ir at 2.761, 4 Ir at 2.768, 2 Ir at 2.796, 1 Ir at 2.819, 1 Ir at 3.158", "move_off_the_site_ang": 0.07, "bader_charge_e": 1.01, "segregation_on_the_coarser_mesh_eV": -0.296}}, {"height_ang": -3.37, "segregation_energy_eV": {"r2SCAN": -0.06, "PBEsol": -0.038, "RPBE": -0.042}, "r2SCAN": {"without_the_guest": {"neighbours_ang": "3 Ir at 2.707, 9 Ir at 2.718", "bader_charge_e": 0.02}, "neighbours_ang": "5 Ir at 2.755, 3 Ir at 2.760, 1 Ir at 2.770, 3 Ir at 2.783", "move_off_the_site_ang": 0.02, "bader_charge_e": 1.05, "segregation_on_the_coarser_mesh_eV": -0.054}}, {"height_ang": -5.58, "segregation_energy_eV": {"r2SCAN": 0.072}, "r2SCAN": {"without_the_guest": {"neighbours_ang": "12 Ir at 2.718", "bader_charge_e": 0.0}, "neighbours_ang": "6 Ir at 2.758, 5 Ir at 2.770, 1 Ir at 2.775", "move_off_the_site_ang": 0.01, "bader_charge_e": 1.03, "segregation_on_the_coarser_mesh_eV": 0.069}}, {"height_ang": -7.8, "segregation_energy_eV": {"r2SCAN": 0.014}, "r2SCAN": {"without_the_guest": {"neighbours_ang": "12 Ir at 2.719", "bader_charge_e": 0.0}, "neighbours_ang": "6 Ir at 2.759, 6 Ir at 2.772", "move_off_the_site_ang": 0.0, "bader_charge_e": 1.03, "segregation_on_the_coarser_mesh_eV": 0.012}}, {"height_ang": -10.02, "role": "the reference", "stands_at_eV": 0.0, "r2SCAN": {"without_the_guest": {"neighbours_ang": "12 Ir at 2.719", "bader_charge_e": 0.0}, "neighbours_ang": "6 Ir at 2.758, 6 Ir at 2.772", "move_off_the_site_ang": 0.0, "bader_charge_e": 1.03}}], "change_in_the_fault's_energy_for_each_percent_of_those_sites_mJ_per_m2": {"about": "It's an estimate for dilute guests spread at random, with no segregation. One part sums the energies on the 6 atomic planes of Ir nearest the fault, and is uncertain by about 2.1, from the reference alone. The other is from the fault's own stress, as each per cent changes the lattice by +0.108%, taken as alike along all axes.", "r2SCAN": -15.3, "its_parts": {"from_the_sites": -15.2, "from_the_lattice": -0.1}}, "relaxation_volume_at_the_reference_from_the_cell's_pressure_r2SCAN_ang3": 4.6, "clean_fault_r2SCAN": {"energy_mJ_per_m2": 730, "expansion_along_the_normal_ang": 0.07, "volume_for_each_site_ang3": 14.26}, "perfect_crystal_r2SCAN": {"space_group": "Fm-3m (225)", "unstrained_cell_to_which_the_indices_refer": {"a_ang": 3.845, "b_ang": 3.845, "c_ang": 3.845, "alpha": 90.0, "beta": 90.0, "gamma": 90.0}, "bulk_modulus_at_fixed_shape_and_sites_GPa": 377}, "structures_r2SCAN": {"about": "The atoms are those nearest the guest, in Å from it, with z along the fault's normal.", "cell_ang": [[8.157, -4.709, 0.0], [0.0, 9.419, 0.0], [-0.571, 1.24, 22.269]], "at_a_height_of_-1.16_ang": ["In 0.000 0.000 0.000", "Ir -0.594 1.288 2.321", "Ir 0.818 -1.160 2.322", "Ir 1.381 2.390 -0.070", "Ir 2.761 0.001 -0.070", "Ir -1.378 -2.397 -0.081", "Ir -2.767 0.005 -0.083", "Ir -1.402 2.387 -0.069", "Ir 1.368 -2.407 -0.068", "Ir 1.370 -0.796 -2.303", "Ir -0.005 1.586 -2.304", "Ir -1.385 -0.799 -2.322", "Ir -1.931 -1.114 2.236", "Ir 2.127 1.227 2.253", "Ir 2.704 1.562 -2.274", "Ir -0.004 -3.133 -2.272", "Ir -2.715 1.564 -2.273", "Ir -0.575 -3.471 2.252", "Ir -3.293 1.239 2.253", "Ir 0.787 3.590 2.256", "Ir 3.501 -1.113 2.257", "Ir -0.576 -0.333 4.456", "Ir -1.941 3.591 2.261", "Ir 2.140 -3.477 2.260", "Ir -0.006 4.697 -0.075", "Ir 4.065 -2.355 -0.074", "Ir 4.075 -0.790 -2.286", "Ir -1.361 3.922 -2.285", "Ir 2.715 -3.141 -2.285", "Ir -2.727 -3.143 -2.286"], "at_the_reference": ["In 0.000 0.000 0.000", "Ir 1.378 2.388 -0.001", "Ir 2.758 0.000 -0.001", "Ir -1.380 -2.388 0.000", "Ir 1.379 -2.389 0.001", "Ir -2.759 0.000 0.000", "Ir -1.380 2.389 -0.001", "Ir 1.382 -0.797 -2.266", "Ir -1.383 0.797 2.265", "Ir 1.384 0.799 2.265", "Ir -0.001 -1.598 2.265", "Ir -1.383 -0.799 -2.266", "Ir 0.000 1.597 -2.266", "Ir -2.712 -1.566 2.216", "Ir 2.711 -1.566 2.217", "Ir -0.001 3.131 2.216", "Ir 2.712 1.565 -2.217", "Ir 0.000 -3.131 -2.217", "Ir -2.711 1.565 -2.218", "Ir -4.078 -2.354 0.000", "Ir 0.000 -4.709 -0.001", "Ir -4.078 2.355 0.000", "Ir 2.721 3.140 2.225", "Ir -4.080 0.788 2.224", "Ir 4.080 -0.788 -2.226", "Ir -2.722 -3.140 -2.227", "Ir 1.359 -3.928 2.225", "Ir 2.722 -3.140 -2.226", "Ir -2.723 3.140 2.224", "Ir -1.359 3.927 -2.226"]}, "run_times": ["r²SCAN relaxation of the perfect crystal, in the DFT code (1 atoms): 14 s on 8 vCPUs (AMD EPYC).", "r²SCAN single points of the perfect crystal, in the DFT code (10 atoms): 239 s on 8 vCPUs (AMD EPYC).", "r²SCAN relaxations and single points along a slip, in the DFT code, 2 runs (10 atoms): 245 to 1,993 s each on 16 vCPUs (AMD EPYC).", "a search of a guest's sites and forms on the learned potential PET-MAD (120 atoms): 40 s on 16 vCPUs (Intel Xeon).", "r²SCAN runs of the wide cell without a guest, in the DFT code, 2 runs (120 atoms): 189 to 1,418 s each on 16 vCPUs (AMD EPYC).", "r²SCAN relaxation and single point of a guest at one site, in the DFT code, 5 runs (120 atoms): 1,061 to 4,878 s each on 32 vCPUs (AMD EPYC, Intel Xeon).", "PBEsol search for the perfect crystal's volume, in the DFT code (1 atoms): 5 s on 8 vCPUs (AMD EPYC).", "PBEsol single points on r²SCAN's structures, in the DFT code, 3 runs (120 atoms): 830 to 1,325 s each on 16 vCPUs (AMD EPYC 9755, Intel Xeon).", "RPBE search for the perfect crystal's volume, in the DFT code (1 atoms): 4 s on 8 vCPUs (AMD EPYC).", "RPBE single points on r²SCAN's structures, in the DFT code, 3 runs (120 atoms): 1,108 to 1,887 s each on 16 vCPUs (AMD EPYC 9755, Intel Xeon)."]}